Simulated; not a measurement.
{"formula": "Hf6O", "space_group": "P-31m", "property": "Bader charges", "method": {"name": "r²SCAN, with Bader's analysis of the density", "program": "our DFT code", "known_error": "In our tests on over 100 crystals, our DFT code's and VASP's mean charges of an element differed by 0.01 e in the median, and by about 0.3 e at most, in perchlorates, where our DFT code's match a calculation with all the electrons."}, "notes": ["A Bader charge is not an oxidation state: in a salt it's usually smaller, and in an alloy it also counts how the atoms share the space.", "Our own script averages the atoms' charges, and gives any maximum of the density on a bond between two like atoms of a non-metal or metalloid to those atoms.", "Electrons between the atoms, as in an electride, count as an atom's unless the density has a maximum there.", "The values leave out spin–orbit coupling."], "caution": "The crystal's structure or ground state is in some doubt; see the notes after the results.", "values": {"mean_charges_e": {"Hf": 0.25, "O": -1.52}, "mean_basin_volumes_Å3": {"Hf": 21.0, "O": 10.1}}, "structure": {"cell": {"a": 5.555, "c": 5.096}, "sites": [["Hf", "6k", 0.3325, 0, 0.2569], ["O", "1a", 0, 0, 0]], "relaxed_in": "r²SCAN", "starting_structure": "a guess, made by putting other elements into another crystal's structure, and relaxing or resizing it with learned potentials"}, "ground_state": {"method": "r²SCAN", "program": "our DFT code", "energy_above_hull_meV_per_atom": 10, "magnetic_order": "none"}, "notes_on_the_results": {"notes": ["The remaining notes are on the crystal's structure and ground state.", "The crystal lies 10 meV per atom above another structure of this formula, one built by analogy with a form of Ti₆O, in space group P-31c."]}, "run_times": {"this_property": ["Our DFT code, r²SCAN single point with Bader charges (7 atoms, 768 k-points): 36 s on 4 vCPUs (AMD EPYC)."]}}